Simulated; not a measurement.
{"title": "Ordered monolayers of R–NH₂ (R = dodecyl) on bare wurtzite ZnO(10-10)", "method": "Plane-wave PAW DFT in VASP 6.6.1, at 0 K with no vibrations. rev-vdW-DF2 relaxed the structures, and r²SCAN+rVV10, optB88-vdW and BEEF-vdW are single points on those. The three vdW-DFs use VASP's recommended PAW datasets at 500 eV, and r²SCAN+rVV10 harder ones at 600 eV. The single points have real-space projectors, a dipole correction and on a metal a finer mesh of k-points than the relaxations. Smearing is Gaussian, of 0.15 eV on a metal and otherwise 0.03, and energies are extrapolated to none. At each density, rigid molecules with extended chains were packed from random starts, the learned potential PET-MAD-S with D3 relaxed and varied the best of those, and DFT relaxed the lowest few. The free molecule is the lowest of up to four conformers, with its chain extended. A second search on the potential began from the lowest arrangements of the heads and their protons that it had found with ethyl tails.", "known_errors": "This kind of calculation missed our marks against measured monolayers, each of which was compared at its measured density, or else at the one with the lowest energy per molecule. For 33 layers the change of work function was off by 0.5 to 0.6 eV (69 to 87%, by the functional), mostly too negative, which is about as poor as guessing one value. Only 8 of those were measured from a clean face, and there rev-vdW-DF2 was off by 0.4 eV (56%). The tilts of 22 were off by 23° (109%), mostly too large. The thicknesses of 13 were off by 18%, and the densities of 18 by 19%, both mostly too small. The energies are unchecked. A second, harder search of 55 random layers found a packing over 0.1 eV lower for 3 of them, by up to 0.3 eV (16%). It moved their changes of work function, which depend strongly on the packing, by about 0.14 eV (12%) on average, and by up to 1.6 eV. Finer k-points moved 16 layers' energies by at most 0.02 eV (0.3% on average). The layer is a perfect crystal with at most three molecules in its cell, on a flat face. So small a cell can space the heads unevenly, which overstates a layer's crowding. A real layer has disordered chains, domains and pinholes, and may rebuild the face, as thiolates do on Cu, Ag and Au by binding adatoms. The search started from the stated form of the head, with acidic protons free to move, so another form may be lower. No barrier to forming the layer, or to its falling apart, was calculated. The energies leave out the entropy that a gas loses on binding, and any solvent, so they don't by themselves say which density forms. ", "face": {"name": "bare wurtzite ZnO(10-10)", "made": "The slab was cut from the bulk crystal, with 4 bilayers, of which the lowest 2 are held. Its back is bare and relaxed. It keeps the lattice constants of r²SCAN+rVV10, and was relaxed again in each layer's own cell."}, "molecule": {"formula": "C₁₂H₂₇N", "smiles": "NCCCCCCCCCCCC", "R": "dodecyl"}, "equation": "R–NH₂ → RNH₂*", "notation": "* marks what is on the face, and a negative energy is downhill from the clean face and the gas. A tilt is from the face's normal, and the thickness runs from the clean face's highest atom to each molecule's highest, both other than H, and is averaged over the cell's molecules. The change of work function is that of the vacuum level over the face, against that under the slab. It leaves out band bending.", "layers": [{"molecules_per_nm²": 4.47, "area_per_molecule_Å²": 22.3, "molecules_in_the_cell": 3, "k_points": "2×3", "energy_of_the_equation_per_molecule_eV": {"rev-vdW-DF2": -2.18, "r²SCAN+rVV10": -2.31, "optB88-vdW": -2.65, "BEEF-vdW": -1.69}, "energy_per_area_in_rev-vdW-DF2_eV_per_nm²": -9.8, "change_of_work_function_eV": {"rev-vdW-DF2": -2.62, "r²SCAN+rVV10": -2.62, "optB88-vdW": -2.63, "BEEF-vdW": -2.58}, "tilt_of_each_tail_degrees": [40, 40, 38], "thickness_Å": 13.4, "gauche_bonds_within_the_cell's_tails": 0, "each_molecule's_bonds_to_the_face_Å": ["N–Zn 2.09", "N–Zn 2.14", "N–Zn 2.11"], "packings_relaxed_with_the_potential": 234, "DFT's_other_packings_above_it_eV_per_molecule": [0.06, 0.09]}, {"molecules_per_nm²": 3.98, "area_per_molecule_Å²": 25.1, "molecules_in_the_cell": 2, "k_points": "2×3", "energy_of_the_equation_per_molecule_eV": {"rev-vdW-DF2": -2.25, "r²SCAN+rVV10": -2.37, "optB88-vdW": -2.72, "BEEF-vdW": -1.78}, "energy_per_area_in_rev-vdW-DF2_eV_per_nm²": -8.9, "change_of_work_function_eV": {"rev-vdW-DF2": -2.46, "r²SCAN+rVV10": -2.44, "optB88-vdW": -2.46, "BEEF-vdW": -2.42}, "tilt_of_each_tail_degrees": [47, 47], "thickness_Å": 12.1, "gauche_bonds_within_the_cell's_tails": 0, "each_molecule's_bonds_to_the_face_Å": ["N–Zn 2.08", "N–Zn 2.09"], "packings_relaxed_with_the_potential": 236, "DFT's_other_packings_above_it_eV_per_molecule": [0.0, 0.04]}, {"molecules_per_nm²": 2.98, "area_per_molecule_Å²": 33.5, "molecules_in_the_cell": 1, "k_points": "3×3", "energy_of_the_equation_per_molecule_eV": {"rev-vdW-DF2": -2.4, "r²SCAN+rVV10": -2.53, "optB88-vdW": -2.86, "BEEF-vdW": -1.92}, "energy_per_area_in_rev-vdW-DF2_eV_per_nm²": -7.2, "change_of_work_function_eV": {"rev-vdW-DF2": -2.04, "r²SCAN+rVV10": -2.03, "optB88-vdW": -2.05, "BEEF-vdW": -2.02}, "tilt_of_each_tail_degrees": [59], "thickness_Å": 9.4, "gauche_bonds_within_the_cell's_tails": 0, "each_molecule's_bonds_to_the_face_Å": ["N–Zn 2.06"], "packings_relaxed_with_the_potential": 240, "DFT's_other_packings_above_it_eV_per_molecule": [0.05, 0.1]}], "between_the_densities": {"molecules_per_nm²_with_the_lowest_energy_per_molecule": {"rev-vdW-DF2": 2.98, "r²SCAN+rVV10": 2.98, "optB88-vdW": 2.98, "BEEF-vdW": 2.98}, "one_density_is_within_0.05_eV_of_the_lowest_in_every_method": true, "energy_of_each_added_molecule_eV": {"from 2.98 to 3.98 per nm²": {"rev-vdW-DF2": -1.8, "r²SCAN+rVV10": -1.9, "optB88-vdW": -2.3, "BEEF-vdW": -1.4}, "from 3.98 to 4.47 per nm²": {"rev-vdW-DF2": -1.6, "r²SCAN+rVV10": -1.9, "optB88-vdW": -2.1, "BEEF-vdW": -0.9}}, "note": "An added molecule's energy is a small difference between two layers, which magnifies their errors several times."}, "structure_of_one_layer": {"molecules_per_nm²": 4.47, "cell_Å": [[12.903, 0.0, 0.0], [0.0, 5.196, 0.0], [0.0, 0.0, 48.0]], "atoms_Å": ["Zn 1.61 0.16 1.34 held", "O 1.61 1.97 1.00 held", "Zn 12.90 2.58 1.82 held", "O 12.90 4.54 1.96 held", "Zn -0.00 5.18 3.88 held", "O 0.00 1.94 3.77 held", "Zn 1.62 2.56 4.68 held", "O 1.61 4.53 4.76 held", "Zn 1.62 5.15 6.67", "O 1.62 1.94 6.61", "Zn 0.02 2.53 7.62", "O 0.01 4.52 7.63", "Zn -0.01 5.11 9.54", "O 12.89 1.93 9.52", "Zn 1.64 2.61 10.45", "O 1.61 4.52 10.49", "Zn 4.83 0.16 1.34 held", "O 4.84 1.97 1.00 held", "Zn 3.22 2.58 1.82 held", "O 3.22 4.54 1.96 held", "Zn 3.22 5.18 3.88 held", "O 3.23 1.94 3.77 held", "Zn 4.84 2.56 4.68 held", "O 4.84 4.53 4.76 held", "Zn 4.81 5.15 6.66", "O 4.80 1.93 6.58", "Zn 3.22 2.54 7.62", "O 3.23 4.53 7.65", "Zn 3.24 5.13 9.58", "O 3.27 1.94 9.53", "Zn 4.88 2.64 10.45", "O 4.85 4.56 10.56", "Zn 8.06 0.16 1.34 held", "O 8.06 1.97 1.00 held", "Zn 6.45 2.58 1.82 held", "O 6.45 4.54 1.96 held", "Zn 6.45 5.18 3.88 held", "O 6.45 1.94 3.77 held", "Zn 8.07 2.56 4.68 held", "O 8.06 4.53 4.76 held", "Zn 8.06 5.15 6.66", "O 8.07 1.94 6.59", "Zn 6.41 2.55 7.49", "O 6.44 4.53 7.60", "Zn 6.42 5.14 9.52", "O 6.43 1.93 9.39", "Zn 8.07 2.74 9.93", "O 8.07 4.55 10.44", "Zn 11.28 0.16 1.34 held", "O 11.29 1.97 1.00 held", "Zn 9.68 2.58 1.82 held", "O 9.67 4.54 1.96 held", "Zn 9.68 5.18 3.88 held", "O 9.68 1.94 3.77 held", "Zn 11.29 2.56 4.68 held", "O 11.29 4.53 4.76 held", "Zn 11.31 5.14 6.66", "O 11.33 1.93 6.58", "Zn 9.72 2.54 7.50", "O 9.69 4.52 7.59", "Zn 9.70 5.12 9.51", "O 9.72 1.92 9.42", "Zn 11.29 2.61 10.46", "O 11.28 4.53 10.52", "N 14.24 1.42 12.14", "C 15.01 1.41 13.39", "C 15.38 2.80 13.89", "C 16.10 2.73 15.24", "C 16.50 4.09 15.82", "C 17.17 3.98 17.19", "C 17.54 5.33 17.80", "C 18.22 5.20 19.17", "C 18.60 6.55 19.79", "C 19.28 6.41 21.15", "C 19.66 7.75 21.78", "C 20.35 7.61 23.14", "C 20.72 8.95 23.76", "H 13.25 1.59 12.33", "H 14.31 0.47 11.64", "H 14.45 0.88 14.19", "H 15.92 0.80 13.22", "H 16.00 3.32 13.14", "H 14.47 3.41 13.99", "H 15.46 2.21 15.97", "H 17.01 2.10 15.15", "H 17.17 4.61 15.11", "H 15.60 4.73 15.91", "H 18.08 3.35 17.10", "H 16.50 3.44 17.88", "H 16.64 5.96 17.89", "H 18.22 5.87 17.10", "H 17.55 4.65 19.85", "H 19.13 4.58 19.07", "H 17.69 7.17 19.90", "H 19.26 7.10 19.10", "H 18.62 5.85 21.84", "H 20.19 5.78 21.04", "H 18.76 8.38 21.88", "H 20.34 8.30 21.09", "H 19.68 7.06 23.83", "H 21.25 6.98 23.04", "H 19.83 9.58 23.93", "H 21.24 8.83 24.73", "H 21.40 9.52 23.09", "N 10.70 1.43 12.15", "C 11.13 1.45 13.56", "C 11.39 2.85 14.11", "C 11.97 2.79 15.53", "C 12.33 4.15 16.13", "C 12.99 4.03 17.51", "C 13.40 5.37 18.12", "C 14.08 5.24 19.48", "C 14.48 6.58 20.09", "C 15.14 6.45 21.46", "C 15.53 7.79 22.09", "C 16.20 7.67 23.45", "C 16.54 9.02 24.07", "H 9.69 1.56 12.10", "H 10.90 0.48 11.70", "H 10.39 0.94 14.20", "H 12.05 0.85 13.65", "H 12.08 3.39 13.43", "H 10.45 3.44 14.10", "H 11.25 2.27 16.20", "H 12.87 2.15 15.52", "H 13.02 4.68 15.45", "H 11.42 4.78 16.21", "H 13.89 3.38 17.42", "H 12.31 3.50 18.20", "H 12.50 6.02 18.21", "H 14.08 5.90 17.42", "H 13.40 4.71 20.18", "H 14.97 4.60 19.38", "H 13.58 7.23 20.18", "H 15.16 7.11 19.40", "H 14.46 5.91 22.15", "H 16.05 5.82 21.37", "H 14.62 8.43 22.18", "H 16.20 8.34 21.40", "H 15.54 7.10 24.13", "H 17.12 7.06 23.35", "H 15.63 9.62 24.23", "H 17.05 8.91 25.04", "H 17.21 9.60 23.41", "N 5.35 1.57 12.21", "C 6.80 1.49 12.52", "C 7.16 1.38 14.01", "C 7.29 2.73 14.71", "C 7.92 2.64 16.10", "C 8.27 4.00 16.71", "C 8.96 3.90 18.07", "C 9.36 5.25 18.66", "C 10.06 5.15 20.01", "C 10.45 6.51 20.59", "C 11.13 6.42 21.96", "C 11.51 7.79 22.53", "C 12.13 7.72 23.92", "H 4.82 1.90 13.02", "H 5.02 0.62 11.90", "H 7.21 0.63 11.96", "H 7.29 2.41 12.14", "H 6.42 0.73 14.53", "H 8.13 0.85 14.09", "H 7.93 3.38 14.08", "H 6.31 3.24 14.77", "H 7.24 2.09 16.79", "H 8.84 2.02 16.04", "H 7.36 4.62 16.80", "H 8.94 4.54 16.01", "H 9.87 3.26 17.98", "H 8.30 3.37 18.78", "H 10.02 5.78 17.94", "H 8.45 5.89 18.75", "H 10.96 4.52 19.91", "H 9.40 4.62 20.72", "H 11.11 7.04 19.88", "H 9.54 7.14 20.68", "H 12.03 5.79 21.89", "H 10.45 5.91 22.68", "H 12.21 8.29 21.83", "H 10.61 8.44 22.55", "H 13.03 7.08 23.92", "H 12.43 8.72 24.28", "H 11.42 7.30 24.65"]}, "run_times": ["rev-vdW-DF2 relaxation of a molecule in VASP, with the learned potential PET-MAD-S choosing the steps, 2 runs (40 atoms): 335 to 375 s each on 32 vCPUs (AMD EPYC).", "single points of a molecule in VASP, in rev-vdW-DF2, optB88-vdW, BEEF-vdW (40 atoms): 439 s on 32 vCPUs (AMD EPYC).", "single points of a molecule in VASP, in r²SCAN+rVV10 (40 atoms): 391 s on 32 vCPUs (AMD EPYC).", "search over packings with the learned potential PET-MAD-S and D3, 12 runs (68 to 184 atoms): 185 to 1,400 s each on 32 vCPUs (AMD EPYC, Intel Xeon).", "rev-vdW-DF2 relaxation in VASP, with the learned potential PET-MAD-S choosing the steps, 12 runs (64 to 184 atoms): 361 to 2,537 s each on 32 vCPUs (AMD EPYC).", "single points in VASP, in rev-vdW-DF2, optB88-vdW, BEEF-vdW, 4 runs (64 to 184 atoms): 1,193 to 2,750 s each on 32 vCPUs (AMD EPYC).", "single points in VASP, in r²SCAN+rVV10, 6 runs (32 to 184 atoms): 453 to 2,908 s each on 32 vCPUs (AMD EPYC, Intel Xeon).", "single points in VASP, in rev-vdW-DF2, with spin, 3 runs (72 to 184 atoms): 395 to 1,783 s each on 32 vCPUs (AMD EPYC, Intel Xeon).", "rev-vdW-DF2 relaxation in VASP, with the learned potential PET-MAD-S choosing the steps, 6 runs (32 to 48 atoms): 388 to 884 s each on 16 vCPUs (AMD EPYC).", "single points in VASP, in rev-vdW-DF2, optB88-vdW, BEEF-vdW, 2 runs (32 to 48 atoms): 850 to 1,390 s each on 16 vCPUs (AMD EPYC).", "search over packings with the learned potential PET-MAD-S and D3, 6 runs (42 to 72 atoms): 218 to 599 s each on 16 vCPUs (AMD EPYC)."]}